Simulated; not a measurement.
{"formula": "La5In2Bi2", "space_group": "Cmce", "property": "orbital make-up of the electronic states", "method": {"name": "r²SCAN+rVV10, with Löwdin's projections of the states", "program": "our DFT code", "known_error": "In our tests on 61 crystals, our DFT code and VASP agreed within 0.05 eV on a centre and 1 point on a share nine times in ten, but another choice of orbitals often changes a share by 10 to 60% of itself, and typically moves a centre by 0.1 eV, or by 0.3 for an early metal's d and 0.7 for a metal's p."}, "notes": ["Our DFT code projects the states on free atoms' orbitals, made orthogonal by Löwdin's method, and our own script averages over energy, so counts and shares are approximate.", "A shell's centre is the mean energy of the middle 80% of its filled states, over all its element's atoms, and its marks are the means around their 10% and 90% points. Its count includes its share of the bonds, so a formally empty shell has one too.", "Energies are from the Fermi level, and states are counted down to −12 eV, or −17 for La 5d, In 5s, In 5p, Bi 6s and Bi 6p. A shell may have gaps between its marks, so its centre is a mean and needn't be a level. Weight in a distant band can pull a mark far out, and the centre too.", "Densities of states are of both spins, and are converged to about 5%, except beside narrow peaks and in dips. Those at the Fermi level are averaged over about 0.1 eV, so beside a steep edge they take in its tail.", "The rest of the states lies in shells that aren't named, such as most elements' outer s, or in no orbital, as between the atoms. Most metals' empty p shells aren't projected on, so their neighbours' counts and shares take in part of that weight.", "The d shell of La is wide enough to take in part of the neighbours' states, so its weight in the filled states and at the Fermi level can be too high.", "The f shell of La is empty in the free atom, so its count is mixed in from other states, and its weight in the filled states and at the Fermi level depends much on the projection.", "These states are calculated without spin–orbit coupling, which would split Bi 6p and In 5p."], "caution": "The crystal's structure or ground state is in some doubt; see the notes after the results.", "values": {"filled_shells": {"La 5d": {"electrons_per_atom": 2.0, "centre_eV": -1.72, "lower_mark_eV": null, "upper_mark_eV": -0.3}, "La 4f": {"electrons_per_atom": 0.1, "centre_eV": -1.28, "lower_mark_eV": -3.3, "upper_mark_eV": -0.3}, "In 5s": {"electrons_per_atom": 1.1, "centre_eV": -5.26, "lower_mark_eV": -6.2, "upper_mark_eV": -3.6}, "In 5p": {"electrons_per_atom": 2.3, "centre_eV": -1.15, "lower_mark_eV": -3.3, "upper_mark_eV": -0.5}, "Bi 6s": {"electrons_per_atom": 1.6, "centre_eV": -10.79, "lower_mark_eV": -11.0, "upper_mark_eV": -10.6}, "Bi 6p": {"electrons_per_atom": 3.7, "centre_eV": -2.36, "lower_mark_eV": -3.2, "upper_mark_eV": -1.3}}, "states_at_the_fermi_level_per_eV_per_atom": 0.7, "mean_states_per_eV_per_atom_in_ranges_from_the_fermi_level": {"−1.5 to 0 eV": 0.76, "−0.3 to 0 eV": 0.48, "0 to 0.3 eV": 0.93, "0 to 1.5 eV": 1.19}, "shares_at_the_fermi_level_percent": {"La 5d": 81, "In 5p": 8, "La 4f": 5, "Bi 6p": 1, "the rest": 4}, "states_at_the_fermi_level_per_eV_per_atom_of_its_element": {"La 5d": 1.03, "La 4f": 0.063, "In 5s": 0.011, "In 5p": 0.25, "Bi 6s": 0.007, "Bi 6p": 0.047}}, "structure": {"cell": {"a": 16.506, "b": 8.635, "c": 8.637}, "sites": [["La", "4a", 0, 0, 0], ["La", "16g", 0.1367, 0.1744, 0.3299], ["In", "8f", 0, 0.1221, 0.6215], ["Bi", "8d", 0.2042, 0, 0]], "relaxed_in": "r²SCAN+rVV10", "starting_structure": "a guess, made by putting other elements into a known structure and scaling its cell"}, "ground_state": {"method": "r²SCAN+rVV10", "program": "our DFT code", "energy_above_hull_meV_per_atom": 0, "magnetic_order": "ferromagnetic", "kind_of_order_is_decided_in_this_method": false}, "notes_on_the_results": {"notes": ["Part of La 5d lies far down, among the s bands, which pull its lower mark down to −5.4 eV, so that isn't given as a value.", "Within 1.5 eV of the Fermi level the density of states, per eV and atom and averaged over about 0.1 eV, is highest (3.47) at the upper end of that range. Within 1.5 eV of the Fermi level it is lowest (0.29) at −0.30 eV.", "The remaining notes are on the crystal's structure and ground state.", "The magnetic order is undecided, since a rougher run with opposed spins, which are slight within the atomic spheres, ended near or below parallel spins and wasn't followed up. DFT often gives a metal weak moments that the real one lacks, so this one's may not be real."]}, "run_times": {"this_property": ["Our DFT code, r²SCAN+rVV10 single point with density of states (18 atoms, 100 k-points, 648-point k-mesh for the density of states, spin-polarised): 3.8 min on 16 vCPUs (AMD EPYC)."]}}